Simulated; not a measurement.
{"formula": "Y5ZrIr6", "space_group": "Immm", "property": "Bader charges", "method": {"name": "r²SCAN, with Bader's analysis of the density", "program": "our DFT code", "known_error": "In our tests on over 100 crystals, our DFT code's and VASP's mean charges of an element differed by 0.01 e in the median, and by about 0.3 e at most, in perchlorates, where our DFT code's match a calculation with all the electrons."}, "notes": ["Sites are numbered by element in the order of the structure's list, and are given only where an element's atoms differ by 0.05 e or more.", "A Bader charge is not an oxidation state: in a salt it's usually smaller, and in an alloy it also counts how the atoms share the space.", "Our own script averages the atoms' charges, and gives any maximum of the density on a bond between two like atoms of a non-metal or metalloid to those atoms.", "Electrons between the atoms, as in an electride, count as an atom's unless the density has a maximum there.", "The values leave out spin–orbit coupling."], "values": {"mean_charges_e": {"Y": 1.69, "Zr": 1.78, "Ir": -1.71}, "charges_of_unlike_sites_e": {"Ir1": -1.65, "Ir2": -1.73}, "mean_basin_volumes_Å3": {"Y": 13.6, "Zr": 12.8, "Ir": 25.7}}, "structure": {"cell": {"a": 4.722, "b": 7.035, "c": 14.141}, "sites": [["Y", "2a", 0, 0, 0], ["Y", "4i", 0, 0, 0.3302], ["Y", "4j", 0.5, 0, 0.1643], ["Zr", "2d", 0.5, 0, 0.5], ["Ir", "4h", 0, 0.231, 0.5], ["Ir", "8l", 0, 0.2595, 0.1609]], "relaxed_in": "r²SCAN", "starting_structure": "a guess, made by putting other elements into another crystal's structure, and relaxing or resizing it with learned potentials"}, "ground_state": {"method": "r²SCAN", "program": "our DFT code", "energy_above_hull_meV_per_atom": 21, "magnetic_order": "none"}, "run_times": {"this_property": ["Our DFT code, r²SCAN single point with Bader charges (12 atoms, 432 k-points): 15 s on 16 vCPUs (Intel Xeon)."]}}